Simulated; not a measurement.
{"series": "Thermal ALD on NiSi(010) with Si2H6", "what_changes": "the metal's precursor", "about": "These values are gathered from the members' own records, and the series may have further members that aren't given here. A pair of members is compared in the methods that have both. The methods disagree on it if two put it in opposite orders, each by more than any stated margin, and it's otherwise too close to tell if one is within that margin. Signs are counted likewise. A percentage is null where the mean size is within the margin. Agreement between methods doesn't show that they're right.", "quantities": [{"quantity": "the lowest temperature at which the film grows, limited or not, in K", "methods_and_checks": ["Our own mean-field simulations of thermal ALD on one face of the film, every 25 °C from 50 to 650 °C, with rate constants from plane-wave DFT: rev-vdW-DF2's structures and vibrations, and each functional's single points. Doses are 10 Pa of the precursor for 2 s and 100 Pa of each co-reactant for 10 s. optB88-vdW is close kin to rev-vdW-DF2, and RPBE has no dispersion, which can give a molecule a false barrier to landing. The model has only the film's own surface and buries free carbon only where a quantity says so, so it can miss the decomposition that ends a real window. It assumes that by-products never return, so that an uphill cycle can run, that a dose of Si or B limits itself, and that just one layer of a compound film can react in a cycle, and mixes freely. It also assumes that H and a co-reactant's own species don't crowd the precursor's, though in DFT's layers they do. Many windows rest on that, so a note gives rev-vdW-DF2's value with shared crowding where it differs. Each cycle has its own list of steps, whose choice can change a carbon-bearing precursor's growth hundreds of times, and decide whether there is any. A full layer can jam, since a step's products need their whole size in it, which can give a false lack of growth. Growth can be very sensitive to those sizes: making one residue 7% smaller cut one cycle's a hundredfold, and giving fragments that differ only in H their own sizes, in place of one, moved some onsets by over 200 K, in several functionals alike. Growth counts as the film's where it's near its composition, the precursor doesn't go on depositing with its residues, and no one foreign solid stays favoured, with over one atom a nm² of its foreign elements on the face, through all the doses (in unlimited growth, the precursor's) of the last cycle, or of most of the last ones where they swing. One usually is after some dose, so a real film may be impure. Growth doesn't count as self-limited where a longer dose of the precursor, or of a co-reactant with Al or Zn, was found to raise the deposit steeply, to several layers. All four functionals put every checked deposition from a halide, a carbonyl or RuO4 too far uphill, by about half of its enthalpy's mean size, so a lack of growth, or etching, may be false even where they agree. This model missed our pass mark against published processes (70% of each outcome right, and temperatures within 50 K, better than guessing their median and 75% in order). So did an earlier version, whose cases guided its changes. It ran at its own doses, on flat faces, and is fitted to no case, but wasn't built blind to any. Growth counted, self-limited or not, at any temperature that the paper tried, unless one foreign solid stayed favoured. The figures are rev-vdW-DF2's. Its new cases are too few for a pass. Of 6 processes that grew the metal, it grew it in 3, but all of those are just old cases with one more dose. In 6 that grew an oxide or a nitride, it grew no metal, but nothing else either. For 7 precursors, its temperatures of decomposition were a mean 219 K from the published ones (42% of the absolute temperature; +162 K with its sign), or 120 K (23%; +40 K) if their carbon can become graphite, against 85 K for guessing their median. Many of the published ones are only upper bounds, and one is disputed. On the old cases, which are no test of the changes, it grew the metal in 19 of the 24 that did (RPBE in 4, and rev-vdW-DF2 in 2 if every adsorbate crowds every other), and wrongly in 3 of the 11 that didn't. It was off by 78 K (16%; +58 K) in 18 lowest reported temperatures of growth, against 47 K for guessing, and by 267 K (50%; +255 K) in 8 of decomposition, or 126 K (24%; +37 K) with graphite, against 86 K. Temperatures outside 50 to 650 °C count as those ends, and without graphite 9 of the 15 precursors didn't decompose below 650 °C. Most of the processes that grew the metal burn the ligands of Ru, Rh or Ir, and none confirms the model's growth from a chloride, or of a silicide or an aluminide. The model also missed our pass mark on published processes for Co, Cu, Ni, Pt, W and four nitrides, with no silicide or aluminide among them. They were listed beforehand, but the model was then changed after runs on closely related cycles, and a few weren't calculated. In rev-vdW-DF2 it grew the metal in 13 of 15 that did (7 if every adsorbate crowds every other, and 4 in RPBE), though two of those were only a Cu precursor's own decomposition. The count stayed at 13 until more of nitrogen's steps were added, which made it 14, but that came after these results had been seen, so the gain is no test. It grew the metal in just 2 of 12 more that had been set aside as poorer tests. It grew a conducting nitride in 2 of 10 that did, and only from 450 °C. Of 28 that gave an oxide, another nitride or nothing, it wrongly grew the conductor in 11 (4 with that crowding), and nothing in 14. With O₂ or O₃ as the only co-reactant, all 12 processes of Co, Cu, Ni and W really gave oxides, but it gave the metal in 7. It was off by a mean 122 K (23% of the absolute temperature; +89 K with its sign) in 11 lowest reported temperatures of growth, most of all on the nitrides, against 79 K for guessing their median. In 11 temperatures of decomposition, many only bounds and none on Cu or Ni, it was off by 264 K (51%; +264 K), or 135 K (26%; +84 K) with graphite, against 66 K. Those figures count as 650 °C the 2 that didn't grow below that, and the 7 that didn't decompose (1 with graphite)."], "members": [{"member": "Ni(CH2CHCH2)2", "note": "None up to 923 K in rev-vdW-DF2 and r²SCAN+rVV10. Perhaps lower in optB88-vdW. At 50 °C in optB88-vdW the deposit's ratio of Si to Ni is over an eighth off 1, so some or all of it is another silicide or the metal, though it counts as NiSi. Any metal from the precursor by itself grows at this compound face's rates, though it would soon cover the face, so such growth may be false. As the precursor lands, a ligand already lets go of much of its hold on the metal, so its binding includes that, and its first barriers aren't those of the whole molecule. Whether a search finds such a form is partly chance, and can make similar precursors' binding differ by over 2 eV. The precursor's carbon has no sink in the model's main runs, so any that stays shuts the face, and limits the growth by assumption. A lack of deposition by the precursor alone, or a window's upper end, is therefore no sign that it's stable. In the other limit, if its carbon can also become graphite with no barrier, which may be too easy, the precursor alone first goes on depositing at 150 °C in rev-vdW-DF2. Only bare C atoms and chains become graphite, so any other fragments can jam the face, and delay that by over 100 K. Growth counts as self-limited at 175 °C in rev-vdW-DF2, though it's unlimited at a lower temperature. Only thresholds tell the two apart, so it may still rise in step with the dose. At 75 and 125 °C in rev-vdW-DF2; 100 °C in r²SCAN+rVV10; 75 and 125 °C in optB88-vdW; 175 to 200 °C in RPBE the cycles don't settle, but swing, and their mean is given. Such swings need the model's uniform layer, and may not be real. Near or below the simulated amounts of Ni*, DFT's layers rebuild the face or react, so their saturation is unsure, and a real face may go on reacting.", "RPBE": 348.0}, {"member": "Ni(CH2CHCH2)Cp", "note": "None up to 923 K in rev-vdW-DF2 and r²SCAN+rVV10. Perhaps lower in optB88-vdW and RPBE. At 50 °C in optB88-vdW; 50 °C in RPBE the deposit's ratio of Si to Ni is over an eighth off 1, so some or all of it is another silicide or the metal, though it counts as NiSi. Any metal from the precursor by itself grows at this compound face's rates, though it would soon cover the face, so such growth may be false. As the precursor lands, a ligand already lets go of much of its hold on the metal, so its binding includes that, and its first barriers aren't those of the whole molecule. Whether a search finds such a form is partly chance, and can make similar precursors' binding differ by over 2 eV. The precursor's carbon has no sink in the model's main runs, so any that stays shuts the face, and limits the growth by assumption. A lack of deposition by the precursor alone, or a window's upper end, is therefore no sign that it's stable. In the other limit, if its carbon can also become graphite with no barrier, which may be too easy, the precursor alone first goes on depositing at 175 °C in rev-vdW-DF2. Only bare C atoms and chains become graphite, so any other fragments can jam the face, and delay that by over 100 K. Growth counts as self-limited at 450 to 475 °C in RPBE, though it's unlimited at a lower temperature. Only thresholds tell the two apart, so it may still rise in step with the dose. At 75 °C in rev-vdW-DF2; 125 °C in r²SCAN+rVV10; 75 °C in optB88-vdW the cycles don't settle, but swing, and their mean is given. Such swings need the model's uniform layer, and may not be real. Near or below the simulated amounts of Ni*, DFT's layers rebuild the face or react, so their saturation is unsure, and a real face may go on reacting."}, {"member": "Ni(CO)4", "note": "None up to 923 K in rev-vdW-DF2, r²SCAN+rVV10, optB88-vdW and RPBE. How much of it would form wasn't calculated. Any metal from the precursor by itself grows at this compound face's rates, though it would soon cover the face, so such growth may be false. The precursor's carbon has no sink in the model's main runs, so any that stays shuts the face, and limits the growth by assumption. A lack of deposition by the precursor alone, or a window's upper end, is therefore no sign that it's stable. In the other limit, if its carbon can also become graphite with no barrier, which may be too easy, the precursor alone first goes on depositing at 50 °C in rev-vdW-DF2. Only bare C atoms and chains become graphite, so any other fragments can jam the face, and delay that by over 100 K. In rev-vdW-DF2 at 50 to 175 °C a dose converts or removes nearly all of the main solid in the one layer within reach, so with a deeper reach it might go on. Near or below the simulated amounts of Ni* and O*, DFT's layers rebuild the face or react, so their saturation is unsure, and a real face may go on reacting."}, {"member": "Ni(EtCp)2", "note": "None up to 923 K in rev-vdW-DF2, r²SCAN+rVV10, optB88-vdW and RPBE. In rev-vdW-DF2 and optB88-vdW it may lie at a temperature above 673 K whose equations couldn't be integrated. Any metal from the precursor by itself grows at this compound face's rates, though it would soon cover the face, so such growth may be false. The precursor's carbon has no sink in the model's main runs, so any that stays shuts the face, and limits the growth by assumption. A lack of deposition by the precursor alone, or a window's upper end, is therefore no sign that it's stable. In the other limit, if its carbon can also become graphite with no barrier, which may be too easy, the precursor alone first goes on depositing at 400 °C in rev-vdW-DF2. Only bare C atoms and chains become graphite, so any other fragments can jam the face, and delay that by over 100 K. Growth counts as self-limited at 325 to 350 °C in optB88-vdW, though it's unlimited at a lower temperature. Only thresholds tell the two apart, so it may still rise in step with the dose. At 400 °C in rev-vdW-DF2 the cycles don't settle, but swing, and their mean is given. Such swings need the model's uniform layer, and may not be real."}, {"member": "Ni(Me-amd)2", "note": "None up to 923 K in rev-vdW-DF2, r²SCAN+rVV10, optB88-vdW and RPBE. The cycles already deposit from 348 K in rev-vdW-DF2 (solid Si3N4), 373 K in r²SCAN+rVV10 (solid Si3N4), 373 K in optB88-vdW (solid Si3N4) and 423 K in RPBE (solid C), and only the favouring of that solid keeps this from counting. How much of it would form wasn't calculated. Any metal from the precursor by itself grows at this compound face's rates, though it would soon cover the face, so such growth may be false. As the precursor lands, a ligand already lets go of much of its hold on the metal, so its binding includes that, and its first barriers aren't those of the whole molecule. Whether a search finds such a form is partly chance, and can make similar precursors' binding differ by over 2 eV. The precursor's carbon has no sink in the model's main runs, so any that stays shuts the face, and limits the growth by assumption. A lack of deposition by the precursor alone, or a window's upper end, is therefore no sign that it's stable. In the other limit, if its carbon can also become graphite with no barrier, which may be too easy, the precursor alone first goes on depositing at 175 °C in rev-vdW-DF2. Only bare C atoms and chains become graphite, so any other fragments can jam the face, and delay that by over 100 K. Growth counts as self-limited at 200 to 225 °C in optB88-vdW, though it's unlimited at a lower temperature. Only thresholds tell the two apart, so it may still rise in step with the dose. In rev-vdW-DF2 at 200 to 250 and 350 to 375 °C a dose converts or removes nearly all of the main solid in the one layer within reach, so with a deeper reach it might go on. Near or below the simulated amounts of Ni*, DFT's layers rebuild the face or react, so their saturation is unsure, and a real face may go on reacting."}, {"member": "Ni(PF3)4", "note": "None up to 923 K in rev-vdW-DF2, r²SCAN+rVV10, optB88-vdW and RPBE. "}, {"member": "Ni(acac)2", "note": "None up to 923 K in rev-vdW-DF2, r²SCAN+rVV10, optB88-vdW and RPBE. As the precursor lands, a ligand already lets go of much of its hold on the metal, so its binding includes that, and its first barriers aren't those of the whole molecule. Whether a search finds such a form is partly chance, and can make similar precursors' binding differ by over 2 eV. The precursor's carbon has no sink in the model's main runs, so any that stays shuts the face, and limits the growth by assumption. A lack of deposition by the precursor alone, or a window's upper end, is therefore no sign that it's stable. In the other limit, if its carbon can also become graphite with no barrier, which may be too easy, the precursor alone still stops up to 650 °C in rev-vdW-DF2. Other residues, or fragments that don't reach bare C, can still shut the face, so that is no sign of stability either. Near or below the simulated amounts of O*, DFT's layers rebuild the face or react, so their saturation is unsure, and a real face may go on reacting."}, {"member": "Ni(dmap)2", "note": "None up to 923 K in rev-vdW-DF2, r²SCAN+rVV10 and optB88-vdW. How much of it would form wasn't calculated. At 525 °C in RPBE the deposit's ratio of Si to Ni is over an eighth off 1, so some or all of it is another silicide or the metal, though it counts as NiSi. Any metal from the precursor by itself grows at this compound face's rates, though it would soon cover the face, so such growth may be false. As the precursor lands, a ligand already lets go of much of its hold on the metal, so its binding includes that, and its first barriers aren't those of the whole molecule. Whether a search finds such a form is partly chance, and can make similar precursors' binding differ by over 2 eV. The precursor's carbon has no sink in the model's main runs, so any that stays shuts the face, and limits the growth by assumption. A lack of deposition by the precursor alone, or a window's upper end, is therefore no sign that it's stable. In the other limit, if its carbon can also become graphite with no barrier, which may be too easy, the precursor alone first goes on depositing at 200 °C in rev-vdW-DF2. Only bare C atoms and chains become graphite, so any other fragments can jam the face, and delay that by over 100 K. In rev-vdW-DF2 at 50 to 350 °C a dose converts or removes nearly all of the main solid in the one layer within reach, so with a deeper reach it might go on. Near or below the simulated amounts of Ni* and O*, DFT's layers rebuild the face or react, so their saturation is unsure, and a real face may go on reacting.", "RPBE": 648.0}, {"member": "Ni(iPr-amd)2", "note": "None up to 923 K in rev-vdW-DF2, r²SCAN+rVV10, optB88-vdW and RPBE. Any metal from the precursor by itself grows at this compound face's rates, though it would soon cover the face, so such growth may be false. As the precursor lands, a ligand already lets go of much of its hold on the metal, so its binding includes that, and its first barriers aren't those of the whole molecule. Whether a search finds such a form is partly chance, and can make similar precursors' binding differ by over 2 eV. The precursor's carbon has no sink in the model's main runs, so any that stays shuts the face, and limits the growth by assumption. A lack of deposition by the precursor alone, or a window's upper end, is therefore no sign that it's stable. In the other limit, if its carbon can also become graphite with no barrier, which may be too easy, the precursor alone still stops up to 650 °C in rev-vdW-DF2. Other residues, or fragments that don't reach bare C, can still shut the face, so that is no sign of stability either. Near or below the simulated amounts of N*, DFT's layers rebuild the face or react, so their saturation is unsure, and a real face may go on reacting."}, {"member": "Ni(iPr-dad)2", "note": "None up to 923 K in rev-vdW-DF2, r²SCAN+rVV10, optB88-vdW and RPBE. Any metal from the precursor by itself grows at this compound face's rates, though it would soon cover the face, so such growth may be false. The precursor's carbon has no sink in the model's main runs, so any that stays shuts the face, and limits the growth by assumption. A lack of deposition by the precursor alone, or a window's upper end, is therefore no sign that it's stable. In the other limit, if its carbon can also become graphite with no barrier, which may be too easy, the precursor alone first goes on depositing at 625 °C in rev-vdW-DF2. Only bare C atoms and chains become graphite, so any other fragments can jam the face, and delay that by over 100 K. Growth counts as self-limited at 225 °C in RPBE, though it's unlimited at a lower temperature. Only thresholds tell the two apart, so it may still rise in step with the dose. Near or below the simulated amounts of N*, DFT's layers rebuild the face or react, so their saturation is unsure, and a real face may go on reacting."}, {"member": "Ni(tmeda)Cl2", "note": "None up to 923 K in rev-vdW-DF2 and r²SCAN+rVV10. Perhaps lower in optB88-vdW. At 50 °C in optB88-vdW; 300 to 375 °C in RPBE the deposit's ratio of Si to Ni is over an eighth off 1, so some or all of it is another silicide or the metal, though it counts as NiSi. Any metal from the precursor by itself grows at this compound face's rates, though it would soon cover the face, so such growth may be false. The precursor's carbon has no sink in the model's main runs, so any that stays shuts the face, and limits the growth by assumption. A lack of deposition by the precursor alone, or a window's upper end, is therefore no sign that it's stable. Only bare C atoms and chains become graphite, so any other fragments can jam the face, and delay that by over 100 K. Each functional takes free Ni(tmeda)Cl2 at its own lowest spin, with 0 unpaired electrons in rev-vdW-DF2, but 2 in r²SCAN+rVV10 and 2 in RPBE. On the face they all began from rev-vdW-DF2's spin, so one that favours another may bind it too weakly, by up to several tenths of an eV. In rev-vdW-DF2 at 50 to 400 °C a dose converts or removes nearly all of the main solid in the one layer within reach, so with a deeper reach it might go on. Near or below the simulated amounts of Ni*, DFT's layers rebuild the face or react, so their saturation is unsure, and a real face may go on reacting.", "RPBE": 498.0}, {"member": "NiCl2", "note": "None up to 923 K in rev-vdW-DF2. Perhaps lower in r²SCAN+rVV10 and optB88-vdW. At 50 °C in r²SCAN+rVV10; 50 °C in optB88-vdW; 75 and 275 to 350 °C in RPBE the deposit's ratio of Si to Ni is over an eighth off 1, so some or all of it is another silicide or the metal, though it counts as NiSi. For this halide the functionals may err downhill. rev-vdW-DF2's enthalpy of NiCl2(g) → Ni(s) + Cl2(g) at 25 °C is 0.29 eV, 63% under CCSD(T)'s 0.78 (which uses the metal's measured sublimation), and optB88-vdW's is near it. So their growth, above all by the precursor alone, may be false or begin too cold. Any metal from the precursor by itself grows at this compound face's rates, though it would soon cover the face, so such growth may be false. In rev-vdW-DF2 NiCl2's dose is over 10,000 times its vapour pressure at 50 to 275 °C, so it would probably just condense there. The model doesn't let it, so any growth there may be false. In rev-vdW-DF2 at 50 to 400 °C a dose converts or removes nearly all of the main solid in the one layer within reach, so with a deeper reach it might go on. Near or below the simulated amounts of Ni*, DFT's layers rebuild the face or react, so their saturation is unsure, and a real face may go on reacting.", "RPBE": 348.0}, {"member": "NiCp(NO)", "note": "None up to 923 K in rev-vdW-DF2, r²SCAN+rVV10, optB88-vdW and RPBE. Any metal from the precursor by itself grows at this compound face's rates, though it would soon cover the face, so such growth may be false. The precursor's carbon has no sink in the model's main runs, so any that stays shuts the face, and limits the growth by assumption. A lack of deposition by the precursor alone, or a window's upper end, is therefore no sign that it's stable. In the other limit, if its carbon can also become graphite with no barrier, which may be too easy, the precursor alone still stops up to 650 °C in rev-vdW-DF2. Other residues, or fragments that don't reach bare C, can still shut the face, so that is no sign of stability either."}, {"member": "NiCp2", "note": "None up to 923 K in rev-vdW-DF2, r²SCAN+rVV10, optB88-vdW and RPBE. Any metal from the precursor by itself grows at this compound face's rates, though it would soon cover the face, so such growth may be false. The precursor's carbon has no sink in the model's main runs, so any that stays shuts the face, and limits the growth by assumption. A lack of deposition by the precursor alone, or a window's upper end, is therefore no sign that it's stable. In the other limit, if its carbon can also become graphite with no barrier, which may be too easy, the precursor alone first goes on depositing at 375 °C in rev-vdW-DF2. Only bare C atoms and chains become graphite, so any other fragments can jam the face, and delay that by over 100 K. Growth counts as self-limited at 600 to 650 °C in rev-vdW-DF2; 475 and 600 to 650 °C in optB88-vdW, though it's unlimited at a lower temperature. Only thresholds tell the two apart, so it may still rise in step with the dose. "}]}, {"quantity": "the lowest temperature at which the precursor by itself goes on depositing its metal, or a carbide, nitride, oxide or phosphide of it, in K", "methods_and_checks": ["Our own mean-field simulations of thermal ALD on one face of the film, every 25 °C from 50 to 650 °C, with rate constants from plane-wave DFT: rev-vdW-DF2's structures and vibrations, and each functional's single points. Doses are 10 Pa of the precursor for 2 s and 100 Pa of each co-reactant for 10 s. optB88-vdW is close kin to rev-vdW-DF2, and RPBE has no dispersion, which can give a molecule a false barrier to landing. The model has only the film's own surface and buries free carbon only where a quantity says so, so it can miss the decomposition that ends a real window. It assumes that by-products never return, so that an uphill cycle can run, that a dose of Si or B limits itself, and that just one layer of a compound film can react in a cycle, and mixes freely. It also assumes that H and a co-reactant's own species don't crowd the precursor's, though in DFT's layers they do. Many windows rest on that, so a note gives rev-vdW-DF2's value with shared crowding where it differs. Each cycle has its own list of steps, whose choice can change a carbon-bearing precursor's growth hundreds of times, and decide whether there is any. A full layer can jam, since a step's products need their whole size in it, which can give a false lack of growth. Growth can be very sensitive to those sizes: making one residue 7% smaller cut one cycle's a hundredfold, and giving fragments that differ only in H their own sizes, in place of one, moved some onsets by over 200 K, in several functionals alike. Growth counts as the film's where it's near its composition, the precursor doesn't go on depositing with its residues, and no one foreign solid stays favoured, with over one atom a nm² of its foreign elements on the face, through all the doses (in unlimited growth, the precursor's) of the last cycle, or of most of the last ones where they swing. One usually is after some dose, so a real film may be impure. Growth doesn't count as self-limited where a longer dose of the precursor, or of a co-reactant with Al or Zn, was found to raise the deposit steeply, to several layers. All four functionals put every checked deposition from a halide, a carbonyl or RuO4 too far uphill, by about half of its enthalpy's mean size, so a lack of growth, or etching, may be false even where they agree. This model missed our pass mark against published processes (70% of each outcome right, and temperatures within 50 K, better than guessing their median and 75% in order). So did an earlier version, whose cases guided its changes. It ran at its own doses, on flat faces, and is fitted to no case, but wasn't built blind to any. Growth counted, self-limited or not, at any temperature that the paper tried, unless one foreign solid stayed favoured. The figures are rev-vdW-DF2's. Its new cases are too few for a pass. Of 6 processes that grew the metal, it grew it in 3, but all of those are just old cases with one more dose. In 6 that grew an oxide or a nitride, it grew no metal, but nothing else either. For 7 precursors, its temperatures of decomposition were a mean 219 K from the published ones (42% of the absolute temperature; +162 K with its sign), or 120 K (23%; +40 K) if their carbon can become graphite, against 85 K for guessing their median. Many of the published ones are only upper bounds, and one is disputed. On the old cases, which are no test of the changes, it grew the metal in 19 of the 24 that did (RPBE in 4, and rev-vdW-DF2 in 2 if every adsorbate crowds every other), and wrongly in 3 of the 11 that didn't. It was off by 78 K (16%; +58 K) in 18 lowest reported temperatures of growth, against 47 K for guessing, and by 267 K (50%; +255 K) in 8 of decomposition, or 126 K (24%; +37 K) with graphite, against 86 K. Temperatures outside 50 to 650 °C count as those ends, and without graphite 9 of the 15 precursors didn't decompose below 650 °C. Most of the processes that grew the metal burn the ligands of Ru, Rh or Ir, and none confirms the model's growth from a chloride, or of a silicide or an aluminide. The model also missed our pass mark on published processes for Co, Cu, Ni, Pt, W and four nitrides, with no silicide or aluminide among them. They were listed beforehand, but the model was then changed after runs on closely related cycles, and a few weren't calculated. In rev-vdW-DF2 it grew the metal in 13 of 15 that did (7 if every adsorbate crowds every other, and 4 in RPBE), though two of those were only a Cu precursor's own decomposition. The count stayed at 13 until more of nitrogen's steps were added, which made it 14, but that came after these results had been seen, so the gain is no test. It grew the metal in just 2 of 12 more that had been set aside as poorer tests. It grew a conducting nitride in 2 of 10 that did, and only from 450 °C. Of 28 that gave an oxide, another nitride or nothing, it wrongly grew the conductor in 11 (4 with that crowding), and nothing in 14. With O₂ or O₃ as the only co-reactant, all 12 processes of Co, Cu, Ni and W really gave oxides, but it gave the metal in 7. It was off by a mean 122 K (23% of the absolute temperature; +89 K with its sign) in 11 lowest reported temperatures of growth, most of all on the nitrides, against 79 K for guessing their median. In 11 temperatures of decomposition, many only bounds and none on Cu or Ni, it was off by 264 K (51%; +264 K), or 135 K (26%; +84 K) with graphite, against 66 K. Those figures count as 650 °C the 2 that didn't grow below that, and the 7 that didn't decompose (1 with graphite)."], "members": [{"member": "Ni(CH2CHCH2)2", "note": "Any metal from the precursor by itself grows at this compound face's rates, though it would soon cover the face, so such growth may be false. As the precursor lands, a ligand already lets go of much of its hold on the metal, so its binding includes that, and its first barriers aren't those of the whole molecule. Whether a search finds such a form is partly chance, and can make similar precursors' binding differ by over 2 eV. The precursor's carbon has no sink in the model's main runs, so any that stays shuts the face, and limits the growth by assumption. A lack of deposition by the precursor alone, or a window's upper end, is therefore no sign that it's stable. In the other limit, if its carbon can also become graphite with no barrier, which may be too easy, the precursor alone first goes on depositing at 150 °C in rev-vdW-DF2. Only bare C atoms and chains become graphite, so any other fragments can jam the face, and delay that by over 100 K. Near or below the simulated amounts of Ni*, DFT's layers rebuild the face or react, so their saturation is unsure, and a real face may go on reacting.", "rev-vdW-DF2": 448.0, "r²SCAN+rVV10": 498.0}, {"member": "Ni(CH2CHCH2)Cp", "note": "With shared crowding, 598 K. Any metal from the precursor by itself grows at this compound face's rates, though it would soon cover the face, so such growth may be false. As the precursor lands, a ligand already lets go of much of its hold on the metal, so its binding includes that, and its first barriers aren't those of the whole molecule. Whether a search finds such a form is partly chance, and can make similar precursors' binding differ by over 2 eV. The precursor's carbon has no sink in the model's main runs, so any that stays shuts the face, and limits the growth by assumption. A lack of deposition by the precursor alone, or a window's upper end, is therefore no sign that it's stable. In the other limit, if its carbon can also become graphite with no barrier, which may be too easy, the precursor alone first goes on depositing at 175 °C in rev-vdW-DF2. Only bare C atoms and chains become graphite, so any other fragments can jam the face, and delay that by over 100 K. Near or below the simulated amounts of Ni*, DFT's layers rebuild the face or react, so their saturation is unsure, and a real face may go on reacting.", "rev-vdW-DF2": 798.0, "r²SCAN+rVV10": 873.0, "optB88-vdW": 773.0, "RPBE": 548.0}, {"member": "Ni(CO)4", "note": "Perhaps lower in rev-vdW-DF2 and optB88-vdW. Any metal from the precursor by itself grows at this compound face's rates, though it would soon cover the face, so such growth may be false. The precursor's carbon has no sink in the model's main runs, so any that stays shuts the face, and limits the growth by assumption. A lack of deposition by the precursor alone, or a window's upper end, is therefore no sign that it's stable. In the other limit, if its carbon can also become graphite with no barrier, which may be too easy, the precursor alone first goes on depositing at 50 °C in rev-vdW-DF2. Only bare C atoms and chains become graphite, so any other fragments can jam the face, and delay that by over 100 K. Near or below the simulated amounts of Ni* and O*, DFT's layers rebuild the face or react, so their saturation is unsure, and a real face may go on reacting.", "r²SCAN+rVV10": 348.0, "RPBE": 598.0}, {"member": "Ni(EtCp)2", "note": "No temperature can be given in r²SCAN+rVV10 and RPBE. With shared crowding, 448 K. Any metal from the precursor by itself grows at this compound face's rates, though it would soon cover the face, so such growth may be false. The precursor's carbon has no sink in the model's main runs, so any that stays shuts the face, and limits the growth by assumption. A lack of deposition by the precursor alone, or a window's upper end, is therefore no sign that it's stable. In the other limit, if its carbon can also become graphite with no barrier, which may be too easy, the precursor alone first goes on depositing at 400 °C in rev-vdW-DF2. Only bare C atoms and chains become graphite, so any other fragments can jam the face, and delay that by over 100 K.", "rev-vdW-DF2": 723.0}, {"member": "Ni(Me-amd)2", "note": "Any metal from the precursor by itself grows at this compound face's rates, though it would soon cover the face, so such growth may be false. As the precursor lands, a ligand already lets go of much of its hold on the metal, so its binding includes that, and its first barriers aren't those of the whole molecule. Whether a search finds such a form is partly chance, and can make similar precursors' binding differ by over 2 eV. The precursor's carbon has no sink in the model's main runs, so any that stays shuts the face, and limits the growth by assumption. A lack of deposition by the precursor alone, or a window's upper end, is therefore no sign that it's stable. In the other limit, if its carbon can also become graphite with no barrier, which may be too easy, the precursor alone first goes on depositing at 175 °C in rev-vdW-DF2. Only bare C atoms and chains become graphite, so any other fragments can jam the face, and delay that by over 100 K. Near or below the simulated amounts of Ni*, DFT's layers rebuild the face or react, so their saturation is unsure, and a real face may go on reacting.", "rev-vdW-DF2": 448.0, "optB88-vdW": 448.0, "RPBE": 423.0}, {"member": "Ni(PF3)4", "note": "None up to 923 K in rev-vdW-DF2, r²SCAN+rVV10, optB88-vdW and RPBE. "}, {"member": "Ni(acac)2", "note": "No temperature can be given in rev-vdW-DF2, r²SCAN+rVV10, optB88-vdW and RPBE. As the precursor lands, a ligand already lets go of much of its hold on the metal, so its binding includes that, and its first barriers aren't those of the whole molecule. Whether a search finds such a form is partly chance, and can make similar precursors' binding differ by over 2 eV. The precursor's carbon has no sink in the model's main runs, so any that stays shuts the face, and limits the growth by assumption. A lack of deposition by the precursor alone, or a window's upper end, is therefore no sign that it's stable. In the other limit, if its carbon can also become graphite with no barrier, which may be too easy, the precursor alone still stops up to 650 °C in rev-vdW-DF2. Other residues, or fragments that don't reach bare C, can still shut the face, so that is no sign of stability either. Near or below the simulated amounts of O*, DFT's layers rebuild the face or react, so their saturation is unsure, and a real face may go on reacting."}, {"member": "Ni(dmap)2", "note": "Any metal from the precursor by itself grows at this compound face's rates, though it would soon cover the face, so such growth may be false. As the precursor lands, a ligand already lets go of much of its hold on the metal, so its binding includes that, and its first barriers aren't those of the whole molecule. Whether a search finds such a form is partly chance, and can make similar precursors' binding differ by over 2 eV. The precursor's carbon has no sink in the model's main runs, so any that stays shuts the face, and limits the growth by assumption. A lack of deposition by the precursor alone, or a window's upper end, is therefore no sign that it's stable. In the other limit, if its carbon can also become graphite with no barrier, which may be too easy, the precursor alone first goes on depositing at 200 °C in rev-vdW-DF2. Only bare C atoms and chains become graphite, so any other fragments can jam the face, and delay that by over 100 K. Near or below the simulated amounts of Ni* and O*, DFT's layers rebuild the face or react, so their saturation is unsure, and a real face may go on reacting.", "r²SCAN+rVV10": 498.0, "RPBE": 498.0}, {"member": "Ni(iPr-amd)2", "note": "No temperature can be given in optB88-vdW and RPBE. With shared crowding, 623 K. Any metal from the precursor by itself grows at this compound face's rates, though it would soon cover the face, so such growth may be false. As the precursor lands, a ligand already lets go of much of its hold on the metal, so its binding includes that, and its first barriers aren't those of the whole molecule. Whether a search finds such a form is partly chance, and can make similar precursors' binding differ by over 2 eV. The precursor's carbon has no sink in the model's main runs, so any that stays shuts the face, and limits the growth by assumption. A lack of deposition by the precursor alone, or a window's upper end, is therefore no sign that it's stable. In the other limit, if its carbon can also become graphite with no barrier, which may be too easy, the precursor alone still stops up to 650 °C in rev-vdW-DF2. Other residues, or fragments that don't reach bare C, can still shut the face, so that is no sign of stability either. Near or below the simulated amounts of N*, DFT's layers rebuild the face or react, so their saturation is unsure, and a real face may go on reacting.", "rev-vdW-DF2": 873.0, "r²SCAN+rVV10": 923.0}, {"member": "Ni(iPr-dad)2", "note": "With shared crowding, none. Any metal from the precursor by itself grows at this compound face's rates, though it would soon cover the face, so such growth may be false. The precursor's carbon has no sink in the model's main runs, so any that stays shuts the face, and limits the growth by assumption. A lack of deposition by the precursor alone, or a window's upper end, is therefore no sign that it's stable. In the other limit, if its carbon can also become graphite with no barrier, which may be too easy, the precursor alone first goes on depositing at 625 °C in rev-vdW-DF2. Only bare C atoms and chains become graphite, so any other fragments can jam the face, and delay that by over 100 K. Near or below the simulated amounts of N*, DFT's layers rebuild the face or react, so their saturation is unsure, and a real face may go on reacting.", "r²SCAN+rVV10": 823.0, "optB88-vdW": 873.0}, {"member": "Ni(tmeda)Cl2", "note": "Any metal from the precursor by itself grows at this compound face's rates, though it would soon cover the face, so such growth may be false. The precursor's carbon has no sink in the model's main runs, so any that stays shuts the face, and limits the growth by assumption. A lack of deposition by the precursor alone, or a window's upper end, is therefore no sign that it's stable. Only bare C atoms and chains become graphite, so any other fragments can jam the face, and delay that by over 100 K. Each functional takes free Ni(tmeda)Cl2 at its own lowest spin, with 0 unpaired electrons in rev-vdW-DF2, but 2 in r²SCAN+rVV10 and 2 in RPBE. On the face they all began from rev-vdW-DF2's spin, so one that favours another may bind it too weakly, by up to several tenths of an eV. Near or below the simulated amounts of Ni*, DFT's layers rebuild the face or react, so their saturation is unsure, and a real face may go on reacting."}, {"member": "NiCl2", "note": "For this halide the functionals may err downhill. rev-vdW-DF2's enthalpy of NiCl2(g) → Ni(s) + Cl2(g) at 25 °C is 0.29 eV, 63% under CCSD(T)'s 0.78 (which uses the metal's measured sublimation), and optB88-vdW's is near it. So their growth, above all by the precursor alone, may be false or begin too cold. Any metal from the precursor by itself grows at this compound face's rates, though it would soon cover the face, so such growth may be false. In rev-vdW-DF2 NiCl2's dose is over 10,000 times its vapour pressure at 50 to 275 °C, so it would probably just condense there. The model doesn't let it, so any growth there may be false. Near or below the simulated amounts of Ni*, DFT's layers rebuild the face or react, so their saturation is unsure, and a real face may go on reacting.", "rev-vdW-DF2": 448.0, "r²SCAN+rVV10": 923.0, "optB88-vdW": 498.0, "RPBE": 898.0}, {"member": "NiCp(NO)", "note": "Any metal from the precursor by itself grows at this compound face's rates, though it would soon cover the face, so such growth may be false. The precursor's carbon has no sink in the model's main runs, so any that stays shuts the face, and limits the growth by assumption. A lack of deposition by the precursor alone, or a window's upper end, is therefore no sign that it's stable. In the other limit, if its carbon can also become graphite with no barrier, which may be too easy, the precursor alone still stops up to 650 °C in rev-vdW-DF2. Other residues, or fragments that don't reach bare C, can still shut the face, so that is no sign of stability either.", "rev-vdW-DF2": 823.0, "r²SCAN+rVV10": 873.0, "optB88-vdW": 823.0, "RPBE": 823.0}, {"member": "NiCp2", "note": "No temperature can be given in r²SCAN+rVV10 and RPBE. Any metal from the precursor by itself grows at this compound face's rates, though it would soon cover the face, so such growth may be false. The precursor's carbon has no sink in the model's main runs, so any that stays shuts the face, and limits the growth by assumption. A lack of deposition by the precursor alone, or a window's upper end, is therefore no sign that it's stable. In the other limit, if its carbon can also become graphite with no barrier, which may be too easy, the precursor alone first goes on depositing at 375 °C in rev-vdW-DF2. Only bare C atoms and chains become graphite, so any other fragments can jam the face, and delay that by over 100 K.", "rev-vdW-DF2": 723.0, "optB88-vdW": 723.0}]}, {"quantity": "the lowest temperature at which one dose of the precursor by itself leaves a C atom a nm² in broken ligands, in K", "methods_and_checks": ["Our own mean-field simulations of thermal ALD on one face of the film, every 25 °C from 50 to 650 °C, with rate constants from plane-wave DFT: rev-vdW-DF2's structures and vibrations, and each functional's single points. Doses are 10 Pa of the precursor for 2 s and 100 Pa of each co-reactant for 10 s. optB88-vdW is close kin to rev-vdW-DF2, and RPBE has no dispersion, which can give a molecule a false barrier to landing. The model has only the film's own surface and buries free carbon only where a quantity says so, so it can miss the decomposition that ends a real window. It assumes that by-products never return, so that an uphill cycle can run, that a dose of Si or B limits itself, and that just one layer of a compound film can react in a cycle, and mixes freely. It also assumes that H and a co-reactant's own species don't crowd the precursor's, though in DFT's layers they do. Many windows rest on that, so a note gives rev-vdW-DF2's value with shared crowding where it differs. Each cycle has its own list of steps, whose choice can change a carbon-bearing precursor's growth hundreds of times, and decide whether there is any. A full layer can jam, since a step's products need their whole size in it, which can give a false lack of growth. Growth can be very sensitive to those sizes: making one residue 7% smaller cut one cycle's a hundredfold, and giving fragments that differ only in H their own sizes, in place of one, moved some onsets by over 200 K, in several functionals alike. Growth counts as the film's where it's near its composition, the precursor doesn't go on depositing with its residues, and no one foreign solid stays favoured, with over one atom a nm² of its foreign elements on the face, through all the doses (in unlimited growth, the precursor's) of the last cycle, or of most of the last ones where they swing. One usually is after some dose, so a real film may be impure. Growth doesn't count as self-limited where a longer dose of the precursor, or of a co-reactant with Al or Zn, was found to raise the deposit steeply, to several layers. All four functionals put every checked deposition from a halide, a carbonyl or RuO4 too far uphill, by about half of its enthalpy's mean size, so a lack of growth, or etching, may be false even where they agree. This model missed our pass mark against published processes (70% of each outcome right, and temperatures within 50 K, better than guessing their median and 75% in order). So did an earlier version, whose cases guided its changes. It ran at its own doses, on flat faces, and is fitted to no case, but wasn't built blind to any. Growth counted, self-limited or not, at any temperature that the paper tried, unless one foreign solid stayed favoured. The figures are rev-vdW-DF2's. Its new cases are too few for a pass. Of 6 processes that grew the metal, it grew it in 3, but all of those are just old cases with one more dose. In 6 that grew an oxide or a nitride, it grew no metal, but nothing else either. For 7 precursors, its temperatures of decomposition were a mean 219 K from the published ones (42% of the absolute temperature; +162 K with its sign), or 120 K (23%; +40 K) if their carbon can become graphite, against 85 K for guessing their median. Many of the published ones are only upper bounds, and one is disputed. On the old cases, which are no test of the changes, it grew the metal in 19 of the 24 that did (RPBE in 4, and rev-vdW-DF2 in 2 if every adsorbate crowds every other), and wrongly in 3 of the 11 that didn't. It was off by 78 K (16%; +58 K) in 18 lowest reported temperatures of growth, against 47 K for guessing, and by 267 K (50%; +255 K) in 8 of decomposition, or 126 K (24%; +37 K) with graphite, against 86 K. Temperatures outside 50 to 650 °C count as those ends, and without graphite 9 of the 15 precursors didn't decompose below 650 °C. Most of the processes that grew the metal burn the ligands of Ru, Rh or Ir, and none confirms the model's growth from a chloride, or of a silicide or an aluminide. The model also missed our pass mark on published processes for Co, Cu, Ni, Pt, W and four nitrides, with no silicide or aluminide among them. They were listed beforehand, but the model was then changed after runs on closely related cycles, and a few weren't calculated. In rev-vdW-DF2 it grew the metal in 13 of 15 that did (7 if every adsorbate crowds every other, and 4 in RPBE), though two of those were only a Cu precursor's own decomposition. The count stayed at 13 until more of nitrogen's steps were added, which made it 14, but that came after these results had been seen, so the gain is no test. It grew the metal in just 2 of 12 more that had been set aside as poorer tests. It grew a conducting nitride in 2 of 10 that did, and only from 450 °C. Of 28 that gave an oxide, another nitride or nothing, it wrongly grew the conductor in 11 (4 with that crowding), and nothing in 14. With O₂ or O₃ as the only co-reactant, all 12 processes of Co, Cu, Ni and W really gave oxides, but it gave the metal in 7. It was off by a mean 122 K (23% of the absolute temperature; +89 K with its sign) in 11 lowest reported temperatures of growth, most of all on the nitrides, against 79 K for guessing their median. In 11 temperatures of decomposition, many only bounds and none on Cu or Ni, it was off by 264 K (51%; +264 K), or 135 K (26%; +84 K) with graphite, against 66 K. Those figures count as 650 °C the 2 that didn't grow below that, and the 7 that didn't decompose (1 with graphite)."], "members": [{"member": "Ni(CH2CHCH2)2", "note": "Perhaps lower in rev-vdW-DF2, r²SCAN+rVV10, optB88-vdW and RPBE. With shared crowding, 373 K. Any metal from the precursor by itself grows at this compound face's rates, though it would soon cover the face, so such growth may be false. As the precursor lands, a ligand already lets go of much of its hold on the metal, so its binding includes that, and its first barriers aren't those of the whole molecule. Whether a search finds such a form is partly chance, and can make similar precursors' binding differ by over 2 eV. The precursor's carbon has no sink in the model's main runs, so any that stays shuts the face, and limits the growth by assumption. A lack of deposition by the precursor alone, or a window's upper end, is therefore no sign that it's stable. In the other limit, if its carbon can also become graphite with no barrier, which may be too easy, the precursor alone first goes on depositing at 150 °C in rev-vdW-DF2. Only bare C atoms and chains become graphite, so any other fragments can jam the face, and delay that by over 100 K. Near or below the simulated amounts of Ni*, DFT's layers rebuild the face or react, so their saturation is unsure, and a real face may go on reacting."}, {"member": "Ni(CH2CHCH2)Cp", "note": "Perhaps lower in rev-vdW-DF2, r²SCAN+rVV10, optB88-vdW and RPBE. With shared crowding, 348 K. Any metal from the precursor by itself grows at this compound face's rates, though it would soon cover the face, so such growth may be false. As the precursor lands, a ligand already lets go of much of its hold on the metal, so its binding includes that, and its first barriers aren't those of the whole molecule. Whether a search finds such a form is partly chance, and can make similar precursors' binding differ by over 2 eV. The precursor's carbon has no sink in the model's main runs, so any that stays shuts the face, and limits the growth by assumption. A lack of deposition by the precursor alone, or a window's upper end, is therefore no sign that it's stable. In the other limit, if its carbon can also become graphite with no barrier, which may be too easy, the precursor alone first goes on depositing at 175 °C in rev-vdW-DF2. Only bare C atoms and chains become graphite, so any other fragments can jam the face, and delay that by over 100 K. Near or below the simulated amounts of Ni*, DFT's layers rebuild the face or react, so their saturation is unsure, and a real face may go on reacting."}, {"member": "Ni(CO)4", "note": "None up to 923 K in RPBE. With shared crowding, none. Any metal from the precursor by itself grows at this compound face's rates, though it would soon cover the face, so such growth may be false. The precursor's carbon has no sink in the model's main runs, so any that stays shuts the face, and limits the growth by assumption. A lack of deposition by the precursor alone, or a window's upper end, is therefore no sign that it's stable. In the other limit, if its carbon can also become graphite with no barrier, which may be too easy, the precursor alone first goes on depositing at 50 °C in rev-vdW-DF2. Only bare C atoms and chains become graphite, so any other fragments can jam the face, and delay that by over 100 K. Near or below the simulated amounts of Ni* and O*, DFT's layers rebuild the face or react, so their saturation is unsure, and a real face may go on reacting.", "r²SCAN+rVV10": 848.0, "optB88-vdW": 823.0}, {"member": "Ni(EtCp)2", "note": "None up to 923 K in RPBE. Perhaps lower in rev-vdW-DF2, r²SCAN+rVV10 and optB88-vdW. Any metal from the precursor by itself grows at this compound face's rates, though it would soon cover the face, so such growth may be false. The precursor's carbon has no sink in the model's main runs, so any that stays shuts the face, and limits the growth by assumption. A lack of deposition by the precursor alone, or a window's upper end, is therefore no sign that it's stable. In the other limit, if its carbon can also become graphite with no barrier, which may be too easy, the precursor alone first goes on depositing at 400 °C in rev-vdW-DF2. Only bare C atoms and chains become graphite, so any other fragments can jam the face, and delay that by over 100 K."}, {"member": "Ni(Me-amd)2", "note": "Perhaps lower in rev-vdW-DF2, r²SCAN+rVV10, optB88-vdW and RPBE. With shared crowding, 348 K. Any metal from the precursor by itself grows at this compound face's rates, though it would soon cover the face, so such growth may be false. As the precursor lands, a ligand already lets go of much of its hold on the metal, so its binding includes that, and its first barriers aren't those of the whole molecule. Whether a search finds such a form is partly chance, and can make similar precursors' binding differ by over 2 eV. The precursor's carbon has no sink in the model's main runs, so any that stays shuts the face, and limits the growth by assumption. A lack of deposition by the precursor alone, or a window's upper end, is therefore no sign that it's stable. In the other limit, if its carbon can also become graphite with no barrier, which may be too easy, the precursor alone first goes on depositing at 175 °C in rev-vdW-DF2. Only bare C atoms and chains become graphite, so any other fragments can jam the face, and delay that by over 100 K. Near or below the simulated amounts of Ni*, DFT's layers rebuild the face or react, so their saturation is unsure, and a real face may go on reacting."}, {"member": "Ni(acac)2", "note": "Perhaps lower in rev-vdW-DF2, r²SCAN+rVV10, optB88-vdW and RPBE. With shared crowding, 398 K. As the precursor lands, a ligand already lets go of much of its hold on the metal, so its binding includes that, and its first barriers aren't those of the whole molecule. Whether a search finds such a form is partly chance, and can make similar precursors' binding differ by over 2 eV. The precursor's carbon has no sink in the model's main runs, so any that stays shuts the face, and limits the growth by assumption. A lack of deposition by the precursor alone, or a window's upper end, is therefore no sign that it's stable. In the other limit, if its carbon can also become graphite with no barrier, which may be too easy, the precursor alone still stops up to 650 °C in rev-vdW-DF2. Other residues, or fragments that don't reach bare C, can still shut the face, so that is no sign of stability either. Near or below the simulated amounts of O*, DFT's layers rebuild the face or react, so their saturation is unsure, and a real face may go on reacting."}, {"member": "Ni(dmap)2", "note": "Perhaps lower in rev-vdW-DF2, r²SCAN+rVV10, optB88-vdW and RPBE. With shared crowding, 398 K. Any metal from the precursor by itself grows at this compound face's rates, though it would soon cover the face, so such growth may be false. As the precursor lands, a ligand already lets go of much of its hold on the metal, so its binding includes that, and its first barriers aren't those of the whole molecule. Whether a search finds such a form is partly chance, and can make similar precursors' binding differ by over 2 eV. The precursor's carbon has no sink in the model's main runs, so any that stays shuts the face, and limits the growth by assumption. A lack of deposition by the precursor alone, or a window's upper end, is therefore no sign that it's stable. In the other limit, if its carbon can also become graphite with no barrier, which may be too easy, the precursor alone first goes on depositing at 200 °C in rev-vdW-DF2. Only bare C atoms and chains become graphite, so any other fragments can jam the face, and delay that by over 100 K. Near or below the simulated amounts of Ni* and O*, DFT's layers rebuild the face or react, so their saturation is unsure, and a real face may go on reacting."}, {"member": "Ni(iPr-amd)2", "note": "Perhaps lower in rev-vdW-DF2, r²SCAN+rVV10, optB88-vdW and RPBE. Any metal from the precursor by itself grows at this compound face's rates, though it would soon cover the face, so such growth may be false. As the precursor lands, a ligand already lets go of much of its hold on the metal, so its binding includes that, and its first barriers aren't those of the whole molecule. Whether a search finds such a form is partly chance, and can make similar precursors' binding differ by over 2 eV. The precursor's carbon has no sink in the model's main runs, so any that stays shuts the face, and limits the growth by assumption. A lack of deposition by the precursor alone, or a window's upper end, is therefore no sign that it's stable. In the other limit, if its carbon can also become graphite with no barrier, which may be too easy, the precursor alone still stops up to 650 °C in rev-vdW-DF2. Other residues, or fragments that don't reach bare C, can still shut the face, so that is no sign of stability either. Near or below the simulated amounts of N*, DFT's layers rebuild the face or react, so their saturation is unsure, and a real face may go on reacting."}, {"member": "Ni(iPr-dad)2", "note": "Perhaps lower in rev-vdW-DF2, r²SCAN+rVV10, optB88-vdW and RPBE. Any metal from the precursor by itself grows at this compound face's rates, though it would soon cover the face, so such growth may be false. The precursor's carbon has no sink in the model's main runs, so any that stays shuts the face, and limits the growth by assumption. A lack of deposition by the precursor alone, or a window's upper end, is therefore no sign that it's stable. In the other limit, if its carbon can also become graphite with no barrier, which may be too easy, the precursor alone first goes on depositing at 625 °C in rev-vdW-DF2. Only bare C atoms and chains become graphite, so any other fragments can jam the face, and delay that by over 100 K. Near or below the simulated amounts of N*, DFT's layers rebuild the face or react, so their saturation is unsure, and a real face may go on reacting."}, {"member": "Ni(tmeda)Cl2", "note": "None up to 923 K in rev-vdW-DF2 and RPBE. Any metal from the precursor by itself grows at this compound face's rates, though it would soon cover the face, so such growth may be false. The precursor's carbon has no sink in the model's main runs, so any that stays shuts the face, and limits the growth by assumption. A lack of deposition by the precursor alone, or a window's upper end, is therefore no sign that it's stable. Only bare C atoms and chains become graphite, so any other fragments can jam the face, and delay that by over 100 K. Each functional takes free Ni(tmeda)Cl2 at its own lowest spin, with 0 unpaired electrons in rev-vdW-DF2, but 2 in r²SCAN+rVV10 and 2 in RPBE. On the face they all began from rev-vdW-DF2's spin, so one that favours another may bind it too weakly, by up to several tenths of an eV. Near or below the simulated amounts of Ni*, DFT's layers rebuild the face or react, so their saturation is unsure, and a real face may go on reacting.", "optB88-vdW": 723.0}, {"member": "NiCp(NO)", "note": "Perhaps lower in rev-vdW-DF2, r²SCAN+rVV10, optB88-vdW and RPBE. With shared crowding, 498 K. Any metal from the precursor by itself grows at this compound face's rates, though it would soon cover the face, so such growth may be false. The precursor's carbon has no sink in the model's main runs, so any that stays shuts the face, and limits the growth by assumption. A lack of deposition by the precursor alone, or a window's upper end, is therefore no sign that it's stable. In the other limit, if its carbon can also become graphite with no barrier, which may be too easy, the precursor alone still stops up to 650 °C in rev-vdW-DF2. Other residues, or fragments that don't reach bare C, can still shut the face, so that is no sign of stability either."}, {"member": "NiCp2", "note": "None up to 923 K in RPBE. Perhaps lower in rev-vdW-DF2, r²SCAN+rVV10 and optB88-vdW. Any metal from the precursor by itself grows at this compound face's rates, though it would soon cover the face, so such growth may be false. The precursor's carbon has no sink in the model's main runs, so any that stays shuts the face, and limits the growth by assumption. A lack of deposition by the precursor alone, or a window's upper end, is therefore no sign that it's stable. In the other limit, if its carbon can also become graphite with no barrier, which may be too easy, the precursor alone first goes on depositing at 375 °C in rev-vdW-DF2. Only bare C atoms and chains become graphite, so any other fragments can jam the face, and delay that by over 100 K."}]}, {"quantity": "the lowest temperature at which the precursor by itself goes on depositing if its carbon can also become graphite with no barrier, in K", "methods_and_checks": ["Our own mean-field simulations of thermal ALD on one face of the film, every 25 °C from 50 to 650 °C, with rate constants from plane-wave DFT: rev-vdW-DF2's structures and vibrations, and each functional's single points. Doses are 10 Pa of the precursor for 2 s and 100 Pa of each co-reactant for 10 s. optB88-vdW is close kin to rev-vdW-DF2, and RPBE has no dispersion, which can give a molecule a false barrier to landing. The model has only the film's own surface and buries free carbon only where a quantity says so, so it can miss the decomposition that ends a real window. It assumes that by-products never return, so that an uphill cycle can run, that a dose of Si or B limits itself, and that just one layer of a compound film can react in a cycle, and mixes freely. It also assumes that H and a co-reactant's own species don't crowd the precursor's, though in DFT's layers they do. Many windows rest on that, so a note gives rev-vdW-DF2's value with shared crowding where it differs. Each cycle has its own list of steps, whose choice can change a carbon-bearing precursor's growth hundreds of times, and decide whether there is any. A full layer can jam, since a step's products need their whole size in it, which can give a false lack of growth. Growth can be very sensitive to those sizes: making one residue 7% smaller cut one cycle's a hundredfold, and giving fragments that differ only in H their own sizes, in place of one, moved some onsets by over 200 K, in several functionals alike. Growth counts as the film's where it's near its composition, the precursor doesn't go on depositing with its residues, and no one foreign solid stays favoured, with over one atom a nm² of its foreign elements on the face, through all the doses (in unlimited growth, the precursor's) of the last cycle, or of most of the last ones where they swing. One usually is after some dose, so a real film may be impure. Growth doesn't count as self-limited where a longer dose of the precursor, or of a co-reactant with Al or Zn, was found to raise the deposit steeply, to several layers. All four functionals put every checked deposition from a halide, a carbonyl or RuO4 too far uphill, by about half of its enthalpy's mean size, so a lack of growth, or etching, may be false even where they agree. This model missed our pass mark against published processes (70% of each outcome right, and temperatures within 50 K, better than guessing their median and 75% in order). So did an earlier version, whose cases guided its changes. It ran at its own doses, on flat faces, and is fitted to no case, but wasn't built blind to any. Growth counted, self-limited or not, at any temperature that the paper tried, unless one foreign solid stayed favoured. The figures are rev-vdW-DF2's. Its new cases are too few for a pass. Of 6 processes that grew the metal, it grew it in 3, but all of those are just old cases with one more dose. In 6 that grew an oxide or a nitride, it grew no metal, but nothing else either. For 7 precursors, its temperatures of decomposition were a mean 219 K from the published ones (42% of the absolute temperature; +162 K with its sign), or 120 K (23%; +40 K) if their carbon can become graphite, against 85 K for guessing their median. Many of the published ones are only upper bounds, and one is disputed. On the old cases, which are no test of the changes, it grew the metal in 19 of the 24 that did (RPBE in 4, and rev-vdW-DF2 in 2 if every adsorbate crowds every other), and wrongly in 3 of the 11 that didn't. It was off by 78 K (16%; +58 K) in 18 lowest reported temperatures of growth, against 47 K for guessing, and by 267 K (50%; +255 K) in 8 of decomposition, or 126 K (24%; +37 K) with graphite, against 86 K. Temperatures outside 50 to 650 °C count as those ends, and without graphite 9 of the 15 precursors didn't decompose below 650 °C. Most of the processes that grew the metal burn the ligands of Ru, Rh or Ir, and none confirms the model's growth from a chloride, or of a silicide or an aluminide. The model also missed our pass mark on published processes for Co, Cu, Ni, Pt, W and four nitrides, with no silicide or aluminide among them. They were listed beforehand, but the model was then changed after runs on closely related cycles, and a few weren't calculated. In rev-vdW-DF2 it grew the metal in 13 of 15 that did (7 if every adsorbate crowds every other, and 4 in RPBE), though two of those were only a Cu precursor's own decomposition. The count stayed at 13 until more of nitrogen's steps were added, which made it 14, but that came after these results had been seen, so the gain is no test. It grew the metal in just 2 of 12 more that had been set aside as poorer tests. It grew a conducting nitride in 2 of 10 that did, and only from 450 °C. Of 28 that gave an oxide, another nitride or nothing, it wrongly grew the conductor in 11 (4 with that crowding), and nothing in 14. With O₂ or O₃ as the only co-reactant, all 12 processes of Co, Cu, Ni and W really gave oxides, but it gave the metal in 7. It was off by a mean 122 K (23% of the absolute temperature; +89 K with its sign) in 11 lowest reported temperatures of growth, most of all on the nitrides, against 79 K for guessing their median. In 11 temperatures of decomposition, many only bounds and none on Cu or Ni, it was off by 264 K (51%; +264 K), or 135 K (26%; +84 K) with graphite, against 66 K. Those figures count as 650 °C the 2 that didn't grow below that, and the 7 that didn't decompose (1 with graphite)."], "members": [{"member": "Ni(CH2CHCH2)2", "note": "Any metal from the precursor by itself grows at this compound face's rates, though it would soon cover the face, so such growth may be false. As the precursor lands, a ligand already lets go of much of its hold on the metal, so its binding includes that, and its first barriers aren't those of the whole molecule. Whether a search finds such a form is partly chance, and can make similar precursors' binding differ by over 2 eV. The precursor's carbon has no sink in the model's main runs, so any that stays shuts the face, and limits the growth by assumption. A lack of deposition by the precursor alone, or a window's upper end, is therefore no sign that it's stable. In the other limit, if its carbon can also become graphite with no barrier, which may be too easy, the precursor alone first goes on depositing at 150 °C in rev-vdW-DF2. Only bare C atoms and chains become graphite, so any other fragments can jam the face, and delay that by over 100 K. Near or below the simulated amounts of Ni*, DFT's layers rebuild the face or react, so their saturation is unsure, and a real face may go on reacting.", "rev-vdW-DF2": 423.0, "r²SCAN+rVV10": 448.0, "optB88-vdW": 423.0, "RPBE": 498.0}, {"member": "Ni(CH2CHCH2)Cp", "note": "Any metal from the precursor by itself grows at this compound face's rates, though it would soon cover the face, so such growth may be false. As the precursor lands, a ligand already lets go of much of its hold on the metal, so its binding includes that, and its first barriers aren't those of the whole molecule. Whether a search finds such a form is partly chance, and can make similar precursors' binding differ by over 2 eV. The precursor's carbon has no sink in the model's main runs, so any that stays shuts the face, and limits the growth by assumption. A lack of deposition by the precursor alone, or a window's upper end, is therefore no sign that it's stable. In the other limit, if its carbon can also become graphite with no barrier, which may be too easy, the precursor alone first goes on depositing at 175 °C in rev-vdW-DF2. Only bare C atoms and chains become graphite, so any other fragments can jam the face, and delay that by over 100 K. Near or below the simulated amounts of Ni*, DFT's layers rebuild the face or react, so their saturation is unsure, and a real face may go on reacting.", "rev-vdW-DF2": 448.0, "RPBE": 498.0}, {"member": "Ni(CO)4", "note": "Perhaps lower in rev-vdW-DF2 and optB88-vdW. Any metal from the precursor by itself grows at this compound face's rates, though it would soon cover the face, so such growth may be false. The precursor's carbon has no sink in the model's main runs, so any that stays shuts the face, and limits the growth by assumption. A lack of deposition by the precursor alone, or a window's upper end, is therefore no sign that it's stable. In the other limit, if its carbon can also become graphite with no barrier, which may be too easy, the precursor alone first goes on depositing at 50 °C in rev-vdW-DF2. Only bare C atoms and chains become graphite, so any other fragments can jam the face, and delay that by over 100 K. Near or below the simulated amounts of Ni* and O*, DFT's layers rebuild the face or react, so their saturation is unsure, and a real face may go on reacting.", "r²SCAN+rVV10": 348.0, "RPBE": 598.0}, {"member": "Ni(EtCp)2", "note": "No temperature can be given in RPBE. With shared crowding, 448 K. Any metal from the precursor by itself grows at this compound face's rates, though it would soon cover the face, so such growth may be false. The precursor's carbon has no sink in the model's main runs, so any that stays shuts the face, and limits the growth by assumption. A lack of deposition by the precursor alone, or a window's upper end, is therefore no sign that it's stable. In the other limit, if its carbon can also become graphite with no barrier, which may be too easy, the precursor alone first goes on depositing at 400 °C in rev-vdW-DF2. Only bare C atoms and chains become graphite, so any other fragments can jam the face, and delay that by over 100 K.", "rev-vdW-DF2": 673.0, "r²SCAN+rVV10": 723.0}, {"member": "Ni(Me-amd)2", "note": "Any metal from the precursor by itself grows at this compound face's rates, though it would soon cover the face, so such growth may be false. As the precursor lands, a ligand already lets go of much of its hold on the metal, so its binding includes that, and its first barriers aren't those of the whole molecule. Whether a search finds such a form is partly chance, and can make similar precursors' binding differ by over 2 eV. The precursor's carbon has no sink in the model's main runs, so any that stays shuts the face, and limits the growth by assumption. A lack of deposition by the precursor alone, or a window's upper end, is therefore no sign that it's stable. In the other limit, if its carbon can also become graphite with no barrier, which may be too easy, the precursor alone first goes on depositing at 175 °C in rev-vdW-DF2. Only bare C atoms and chains become graphite, so any other fragments can jam the face, and delay that by over 100 K. Near or below the simulated amounts of Ni*, DFT's layers rebuild the face or react, so their saturation is unsure, and a real face may go on reacting.", "rev-vdW-DF2": 448.0, "optB88-vdW": 448.0, "RPBE": 423.0}, {"member": "Ni(acac)2", "note": "No temperature can be given in rev-vdW-DF2, r²SCAN+rVV10, optB88-vdW and RPBE. As the precursor lands, a ligand already lets go of much of its hold on the metal, so its binding includes that, and its first barriers aren't those of the whole molecule. Whether a search finds such a form is partly chance, and can make similar precursors' binding differ by over 2 eV. The precursor's carbon has no sink in the model's main runs, so any that stays shuts the face, and limits the growth by assumption. A lack of deposition by the precursor alone, or a window's upper end, is therefore no sign that it's stable. In the other limit, if its carbon can also become graphite with no barrier, which may be too easy, the precursor alone still stops up to 650 °C in rev-vdW-DF2. Other residues, or fragments that don't reach bare C, can still shut the face, so that is no sign of stability either. Near or below the simulated amounts of O*, DFT's layers rebuild the face or react, so their saturation is unsure, and a real face may go on reacting."}, {"member": "Ni(dmap)2", "note": "Any metal from the precursor by itself grows at this compound face's rates, though it would soon cover the face, so such growth may be false. As the precursor lands, a ligand already lets go of much of its hold on the metal, so its binding includes that, and its first barriers aren't those of the whole molecule. Whether a search finds such a form is partly chance, and can make similar precursors' binding differ by over 2 eV. The precursor's carbon has no sink in the model's main runs, so any that stays shuts the face, and limits the growth by assumption. A lack of deposition by the precursor alone, or a window's upper end, is therefore no sign that it's stable. In the other limit, if its carbon can also become graphite with no barrier, which may be too easy, the precursor alone first goes on depositing at 200 °C in rev-vdW-DF2. Only bare C atoms and chains become graphite, so any other fragments can jam the face, and delay that by over 100 K. Near or below the simulated amounts of Ni* and O*, DFT's layers rebuild the face or react, so their saturation is unsure, and a real face may go on reacting.", "r²SCAN+rVV10": 498.0, "RPBE": 498.0}, {"member": "Ni(iPr-amd)2", "note": "No temperature can be given in rev-vdW-DF2, r²SCAN+rVV10, optB88-vdW and RPBE. With shared crowding, 573 K. Any metal from the precursor by itself grows at this compound face's rates, though it would soon cover the face, so such growth may be false. As the precursor lands, a ligand already lets go of much of its hold on the metal, so its binding includes that, and its first barriers aren't those of the whole molecule. Whether a search finds such a form is partly chance, and can make similar precursors' binding differ by over 2 eV. The precursor's carbon has no sink in the model's main runs, so any that stays shuts the face, and limits the growth by assumption. A lack of deposition by the precursor alone, or a window's upper end, is therefore no sign that it's stable. In the other limit, if its carbon can also become graphite with no barrier, which may be too easy, the precursor alone still stops up to 650 °C in rev-vdW-DF2. Other residues, or fragments that don't reach bare C, can still shut the face, so that is no sign of stability either. Near or below the simulated amounts of N*, DFT's layers rebuild the face or react, so their saturation is unsure, and a real face may go on reacting."}, {"member": "Ni(iPr-dad)2", "note": "No temperature can be given in r²SCAN+rVV10 and optB88-vdW. With shared crowding, none. Any metal from the precursor by itself grows at this compound face's rates, though it would soon cover the face, so such growth may be false. The precursor's carbon has no sink in the model's main runs, so any that stays shuts the face, and limits the growth by assumption. A lack of deposition by the precursor alone, or a window's upper end, is therefore no sign that it's stable. In the other limit, if its carbon can also become graphite with no barrier, which may be too easy, the precursor alone first goes on depositing at 625 °C in rev-vdW-DF2. Only bare C atoms and chains become graphite, so any other fragments can jam the face, and delay that by over 100 K. Near or below the simulated amounts of N*, DFT's layers rebuild the face or react, so their saturation is unsure, and a real face may go on reacting.", "rev-vdW-DF2": 898.0}, {"member": "Ni(tmeda)Cl2", "note": "Any metal from the precursor by itself grows at this compound face's rates, though it would soon cover the face, so such growth may be false. The precursor's carbon has no sink in the model's main runs, so any that stays shuts the face, and limits the growth by assumption. A lack of deposition by the precursor alone, or a window's upper end, is therefore no sign that it's stable. Only bare C atoms and chains become graphite, so any other fragments can jam the face, and delay that by over 100 K. Each functional takes free Ni(tmeda)Cl2 at its own lowest spin, with 0 unpaired electrons in rev-vdW-DF2, but 2 in r²SCAN+rVV10 and 2 in RPBE. On the face they all began from rev-vdW-DF2's spin, so one that favours another may bind it too weakly, by up to several tenths of an eV. Near or below the simulated amounts of Ni*, DFT's layers rebuild the face or react, so their saturation is unsure, and a real face may go on reacting."}, {"member": "NiCp(NO)", "note": "No temperature can be given in rev-vdW-DF2, r²SCAN+rVV10, optB88-vdW and RPBE. Any metal from the precursor by itself grows at this compound face's rates, though it would soon cover the face, so such growth may be false. The precursor's carbon has no sink in the model's main runs, so any that stays shuts the face, and limits the growth by assumption. A lack of deposition by the precursor alone, or a window's upper end, is therefore no sign that it's stable. In the other limit, if its carbon can also become graphite with no barrier, which may be too easy, the precursor alone still stops up to 650 °C in rev-vdW-DF2. Other residues, or fragments that don't reach bare C, can still shut the face, so that is no sign of stability either."}, {"member": "NiCp2", "note": "No temperature can be given in RPBE. With shared crowding, 673 K. Any metal from the precursor by itself grows at this compound face's rates, though it would soon cover the face, so such growth may be false. The precursor's carbon has no sink in the model's main runs, so any that stays shuts the face, and limits the growth by assumption. A lack of deposition by the precursor alone, or a window's upper end, is therefore no sign that it's stable. In the other limit, if its carbon can also become graphite with no barrier, which may be too easy, the precursor alone first goes on depositing at 375 °C in rev-vdW-DF2. Only bare C atoms and chains become graphite, so any other fragments can jam the face, and delay that by over 100 K.", "rev-vdW-DF2": 648.0, "r²SCAN+rVV10": 673.0, "optB88-vdW": 673.0}]}, {"quantity": "the width of the film's window of self-limited growth up to 400 °C, in K (25 for each temperature in it)", "methods_and_checks": ["Our own mean-field simulations of thermal ALD on one face of the film, every 25 °C from 50 to 650 °C, with rate constants from plane-wave DFT: rev-vdW-DF2's structures and vibrations, and each functional's single points. Doses are 10 Pa of the precursor for 2 s and 100 Pa of each co-reactant for 10 s. optB88-vdW is close kin to rev-vdW-DF2, and RPBE has no dispersion, which can give a molecule a false barrier to landing. The model has only the film's own surface and buries free carbon only where a quantity says so, so it can miss the decomposition that ends a real window. It assumes that by-products never return, so that an uphill cycle can run, that a dose of Si or B limits itself, and that just one layer of a compound film can react in a cycle, and mixes freely. It also assumes that H and a co-reactant's own species don't crowd the precursor's, though in DFT's layers they do. Many windows rest on that, so a note gives rev-vdW-DF2's value with shared crowding where it differs. Each cycle has its own list of steps, whose choice can change a carbon-bearing precursor's growth hundreds of times, and decide whether there is any. A full layer can jam, since a step's products need their whole size in it, which can give a false lack of growth. Growth can be very sensitive to those sizes: making one residue 7% smaller cut one cycle's a hundredfold, and giving fragments that differ only in H their own sizes, in place of one, moved some onsets by over 200 K, in several functionals alike. Growth counts as the film's where it's near its composition, the precursor doesn't go on depositing with its residues, and no one foreign solid stays favoured, with over one atom a nm² of its foreign elements on the face, through all the doses (in unlimited growth, the precursor's) of the last cycle, or of most of the last ones where they swing. One usually is after some dose, so a real film may be impure. Growth doesn't count as self-limited where a longer dose of the precursor, or of a co-reactant with Al or Zn, was found to raise the deposit steeply, to several layers. All four functionals put every checked deposition from a halide, a carbonyl or RuO4 too far uphill, by about half of its enthalpy's mean size, so a lack of growth, or etching, may be false even where they agree. This model missed our pass mark against published processes (70% of each outcome right, and temperatures within 50 K, better than guessing their median and 75% in order). So did an earlier version, whose cases guided its changes. It ran at its own doses, on flat faces, and is fitted to no case, but wasn't built blind to any. Growth counted, self-limited or not, at any temperature that the paper tried, unless one foreign solid stayed favoured. The figures are rev-vdW-DF2's. Its new cases are too few for a pass. Of 6 processes that grew the metal, it grew it in 3, but all of those are just old cases with one more dose. In 6 that grew an oxide or a nitride, it grew no metal, but nothing else either. For 7 precursors, its temperatures of decomposition were a mean 219 K from the published ones (42% of the absolute temperature; +162 K with its sign), or 120 K (23%; +40 K) if their carbon can become graphite, against 85 K for guessing their median. Many of the published ones are only upper bounds, and one is disputed. On the old cases, which are no test of the changes, it grew the metal in 19 of the 24 that did (RPBE in 4, and rev-vdW-DF2 in 2 if every adsorbate crowds every other), and wrongly in 3 of the 11 that didn't. It was off by 78 K (16%; +58 K) in 18 lowest reported temperatures of growth, against 47 K for guessing, and by 267 K (50%; +255 K) in 8 of decomposition, or 126 K (24%; +37 K) with graphite, against 86 K. Temperatures outside 50 to 650 °C count as those ends, and without graphite 9 of the 15 precursors didn't decompose below 650 °C. Most of the processes that grew the metal burn the ligands of Ru, Rh or Ir, and none confirms the model's growth from a chloride, or of a silicide or an aluminide. The model also missed our pass mark on published processes for Co, Cu, Ni, Pt, W and four nitrides, with no silicide or aluminide among them. They were listed beforehand, but the model was then changed after runs on closely related cycles, and a few weren't calculated. In rev-vdW-DF2 it grew the metal in 13 of 15 that did (7 if every adsorbate crowds every other, and 4 in RPBE), though two of those were only a Cu precursor's own decomposition. The count stayed at 13 until more of nitrogen's steps were added, which made it 14, but that came after these results had been seen, so the gain is no test. It grew the metal in just 2 of 12 more that had been set aside as poorer tests. It grew a conducting nitride in 2 of 10 that did, and only from 450 °C. Of 28 that gave an oxide, another nitride or nothing, it wrongly grew the conductor in 11 (4 with that crowding), and nothing in 14. With O₂ or O₃ as the only co-reactant, all 12 processes of Co, Cu, Ni and W really gave oxides, but it gave the metal in 7. It was off by a mean 122 K (23% of the absolute temperature; +89 K with its sign) in 11 lowest reported temperatures of growth, most of all on the nitrides, against 79 K for guessing their median. In 11 temperatures of decomposition, many only bounds and none on Cu or Ni, it was off by 264 K (51%; +264 K), or 135 K (26%; +84 K) with graphite, against 66 K. Those figures count as 650 °C the 2 that didn't grow below that, and the 7 that didn't decompose (1 with graphite)."], "members": [{"member": "Ni(CH2CHCH2)2", "note": "At 50 °C in optB88-vdW the deposit's ratio of Si to Ni is over an eighth off 1, so some or all of it is another silicide or the metal, though it counts as NiSi. Any metal from the precursor by itself grows at this compound face's rates, though it would soon cover the face, so such growth may be false. As the precursor lands, a ligand already lets go of much of its hold on the metal, so its binding includes that, and its first barriers aren't those of the whole molecule. Whether a search finds such a form is partly chance, and can make similar precursors' binding differ by over 2 eV. The precursor's carbon has no sink in the model's main runs, so any that stays shuts the face, and limits the growth by assumption. A lack of deposition by the precursor alone, or a window's upper end, is therefore no sign that it's stable. In the other limit, if its carbon can also become graphite with no barrier, which may be too easy, the precursor alone first goes on depositing at 150 °C in rev-vdW-DF2. Only bare C atoms and chains become graphite, so any other fragments can jam the face, and delay that by over 100 K. Growth counts as self-limited at 175 °C in rev-vdW-DF2, though it's unlimited at a lower temperature. Only thresholds tell the two apart, so it may still rise in step with the dose. At 75 and 125 °C in rev-vdW-DF2; 100 °C in r²SCAN+rVV10; 75 and 125 °C in optB88-vdW; 175 to 200 °C in RPBE the cycles don't settle, but swing, and their mean is given. Such swings need the model's uniform layer, and may not be real. Near or below the simulated amounts of Ni*, DFT's layers rebuild the face or react, so their saturation is unsure, and a real face may go on reacting.", "rev-vdW-DF2": 0.0, "r²SCAN+rVV10": 0.0, "optB88-vdW": 25.0, "RPBE": 25.0}, {"member": "Ni(CH2CHCH2)Cp", "note": "At 50 °C in optB88-vdW; 50 °C in RPBE the deposit's ratio of Si to Ni is over an eighth off 1, so some or all of it is another silicide or the metal, though it counts as NiSi. Any metal from the precursor by itself grows at this compound face's rates, though it would soon cover the face, so such growth may be false. As the precursor lands, a ligand already lets go of much of its hold on the metal, so its binding includes that, and its first barriers aren't those of the whole molecule. Whether a search finds such a form is partly chance, and can make similar precursors' binding differ by over 2 eV. The precursor's carbon has no sink in the model's main runs, so any that stays shuts the face, and limits the growth by assumption. A lack of deposition by the precursor alone, or a window's upper end, is therefore no sign that it's stable. In the other limit, if its carbon can also become graphite with no barrier, which may be too easy, the precursor alone first goes on depositing at 175 °C in rev-vdW-DF2. Only bare C atoms and chains become graphite, so any other fragments can jam the face, and delay that by over 100 K. Growth counts as self-limited at 450 to 475 °C in RPBE, though it's unlimited at a lower temperature. Only thresholds tell the two apart, so it may still rise in step with the dose. At 75 °C in rev-vdW-DF2; 125 °C in r²SCAN+rVV10; 75 °C in optB88-vdW the cycles don't settle, but swing, and their mean is given. Such swings need the model's uniform layer, and may not be real. Near or below the simulated amounts of Ni*, DFT's layers rebuild the face or react, so their saturation is unsure, and a real face may go on reacting.", "rev-vdW-DF2": 0.0, "r²SCAN+rVV10": 0.0, "optB88-vdW": 25.0, "RPBE": 25.0}, {"member": "Ni(CO)4", "note": "With shared crowding, 25 K. Any metal from the precursor by itself grows at this compound face's rates, though it would soon cover the face, so such growth may be false. The precursor's carbon has no sink in the model's main runs, so any that stays shuts the face, and limits the growth by assumption. A lack of deposition by the precursor alone, or a window's upper end, is therefore no sign that it's stable. In the other limit, if its carbon can also become graphite with no barrier, which may be too easy, the precursor alone first goes on depositing at 50 °C in rev-vdW-DF2. Only bare C atoms and chains become graphite, so any other fragments can jam the face, and delay that by over 100 K. In rev-vdW-DF2 at 50 to 175 °C a dose converts or removes nearly all of the main solid in the one layer within reach, so with a deeper reach it might go on. Near or below the simulated amounts of Ni* and O*, DFT's layers rebuild the face or react, so their saturation is unsure, and a real face may go on reacting.", "rev-vdW-DF2": 0.0, "r²SCAN+rVV10": 0.0, "optB88-vdW": 0.0, "RPBE": 0.0}, {"member": "Ni(EtCp)2", "note": "Any metal from the precursor by itself grows at this compound face's rates, though it would soon cover the face, so such growth may be false. The precursor's carbon has no sink in the model's main runs, so any that stays shuts the face, and limits the growth by assumption. A lack of deposition by the precursor alone, or a window's upper end, is therefore no sign that it's stable. In the other limit, if its carbon can also become graphite with no barrier, which may be too easy, the precursor alone first goes on depositing at 400 °C in rev-vdW-DF2. Only bare C atoms and chains become graphite, so any other fragments can jam the face, and delay that by over 100 K. Growth counts as self-limited at 325 to 350 °C in optB88-vdW, though it's unlimited at a lower temperature. Only thresholds tell the two apart, so it may still rise in step with the dose. At 400 °C in rev-vdW-DF2 the cycles don't settle, but swing, and their mean is given. Such swings need the model's uniform layer, and may not be real.", "rev-vdW-DF2": 0.0, "r²SCAN+rVV10": 0.0, "optB88-vdW": 0.0, "RPBE": 0.0}, {"member": "Ni(Me-amd)2", "note": "Any metal from the precursor by itself grows at this compound face's rates, though it would soon cover the face, so such growth may be false. As the precursor lands, a ligand already lets go of much of its hold on the metal, so its binding includes that, and its first barriers aren't those of the whole molecule. Whether a search finds such a form is partly chance, and can make similar precursors' binding differ by over 2 eV. The precursor's carbon has no sink in the model's main runs, so any that stays shuts the face, and limits the growth by assumption. A lack of deposition by the precursor alone, or a window's upper end, is therefore no sign that it's stable. In the other limit, if its carbon can also become graphite with no barrier, which may be too easy, the precursor alone first goes on depositing at 175 °C in rev-vdW-DF2. Only bare C atoms and chains become graphite, so any other fragments can jam the face, and delay that by over 100 K. Growth counts as self-limited at 200 to 225 °C in optB88-vdW, though it's unlimited at a lower temperature. Only thresholds tell the two apart, so it may still rise in step with the dose. In rev-vdW-DF2 at 200 to 250 and 350 to 375 °C a dose converts or removes nearly all of the main solid in the one layer within reach, so with a deeper reach it might go on. Near or below the simulated amounts of Ni*, DFT's layers rebuild the face or react, so their saturation is unsure, and a real face may go on reacting.", "rev-vdW-DF2": 0.0, "r²SCAN+rVV10": 0.0, "optB88-vdW": 0.0, "RPBE": 0.0}, {"member": "Ni(PF3)4", "rev-vdW-DF2": 0.0, "r²SCAN+rVV10": 0.0, "optB88-vdW": 0.0, "RPBE": 0.0}, {"member": "Ni(acac)2", "note": "As the precursor lands, a ligand already lets go of much of its hold on the metal, so its binding includes that, and its first barriers aren't those of the whole molecule. Whether a search finds such a form is partly chance, and can make similar precursors' binding differ by over 2 eV. The precursor's carbon has no sink in the model's main runs, so any that stays shuts the face, and limits the growth by assumption. A lack of deposition by the precursor alone, or a window's upper end, is therefore no sign that it's stable. In the other limit, if its carbon can also become graphite with no barrier, which may be too easy, the precursor alone still stops up to 650 °C in rev-vdW-DF2. Other residues, or fragments that don't reach bare C, can still shut the face, so that is no sign of stability either. Near or below the simulated amounts of O*, DFT's layers rebuild the face or react, so their saturation is unsure, and a real face may go on reacting.", "rev-vdW-DF2": 0.0, "r²SCAN+rVV10": 0.0, "optB88-vdW": 0.0, "RPBE": 0.0}, {"member": "Ni(dmap)2", "note": "At 525 °C in RPBE the deposit's ratio of Si to Ni is over an eighth off 1, so some or all of it is another silicide or the metal, though it counts as NiSi. Any metal from the precursor by itself grows at this compound face's rates, though it would soon cover the face, so such growth may be false. As the precursor lands, a ligand already lets go of much of its hold on the metal, so its binding includes that, and its first barriers aren't those of the whole molecule. Whether a search finds such a form is partly chance, and can make similar precursors' binding differ by over 2 eV. The precursor's carbon has no sink in the model's main runs, so any that stays shuts the face, and limits the growth by assumption. A lack of deposition by the precursor alone, or a window's upper end, is therefore no sign that it's stable. In the other limit, if its carbon can also become graphite with no barrier, which may be too easy, the precursor alone first goes on depositing at 200 °C in rev-vdW-DF2. Only bare C atoms and chains become graphite, so any other fragments can jam the face, and delay that by over 100 K. In rev-vdW-DF2 at 50 to 350 °C a dose converts or removes nearly all of the main solid in the one layer within reach, so with a deeper reach it might go on. Near or below the simulated amounts of Ni* and O*, DFT's layers rebuild the face or react, so their saturation is unsure, and a real face may go on reacting.", "rev-vdW-DF2": 0.0, "r²SCAN+rVV10": 0.0, "optB88-vdW": 0.0, "RPBE": 0.0}, {"member": "Ni(iPr-amd)2", "note": "Any metal from the precursor by itself grows at this compound face's rates, though it would soon cover the face, so such growth may be false. As the precursor lands, a ligand already lets go of much of its hold on the metal, so its binding includes that, and its first barriers aren't those of the whole molecule. Whether a search finds such a form is partly chance, and can make similar precursors' binding differ by over 2 eV. The precursor's carbon has no sink in the model's main runs, so any that stays shuts the face, and limits the growth by assumption. A lack of deposition by the precursor alone, or a window's upper end, is therefore no sign that it's stable. In the other limit, if its carbon can also become graphite with no barrier, which may be too easy, the precursor alone still stops up to 650 °C in rev-vdW-DF2. Other residues, or fragments that don't reach bare C, can still shut the face, so that is no sign of stability either. Near or below the simulated amounts of N*, DFT's layers rebuild the face or react, so their saturation is unsure, and a real face may go on reacting.", "rev-vdW-DF2": 0.0, "r²SCAN+rVV10": 0.0, "optB88-vdW": 0.0, "RPBE": 0.0}, {"member": "Ni(iPr-dad)2", "note": "Any metal from the precursor by itself grows at this compound face's rates, though it would soon cover the face, so such growth may be false. The precursor's carbon has no sink in the model's main runs, so any that stays shuts the face, and limits the growth by assumption. A lack of deposition by the precursor alone, or a window's upper end, is therefore no sign that it's stable. In the other limit, if its carbon can also become graphite with no barrier, which may be too easy, the precursor alone first goes on depositing at 625 °C in rev-vdW-DF2. Only bare C atoms and chains become graphite, so any other fragments can jam the face, and delay that by over 100 K. Growth counts as self-limited at 225 °C in RPBE, though it's unlimited at a lower temperature. Only thresholds tell the two apart, so it may still rise in step with the dose. Near or below the simulated amounts of N*, DFT's layers rebuild the face or react, so their saturation is unsure, and a real face may go on reacting.", "rev-vdW-DF2": 0.0, "r²SCAN+rVV10": 0.0, "optB88-vdW": 0.0, "RPBE": 0.0}, {"member": "Ni(tmeda)Cl2", "note": "At 50 °C in optB88-vdW; 300 to 375 °C in RPBE the deposit's ratio of Si to Ni is over an eighth off 1, so some or all of it is another silicide or the metal, though it counts as NiSi. Any metal from the precursor by itself grows at this compound face's rates, though it would soon cover the face, so such growth may be false. The precursor's carbon has no sink in the model's main runs, so any that stays shuts the face, and limits the growth by assumption. A lack of deposition by the precursor alone, or a window's upper end, is therefore no sign that it's stable. Only bare C atoms and chains become graphite, so any other fragments can jam the face, and delay that by over 100 K. Each functional takes free Ni(tmeda)Cl2 at its own lowest spin, with 0 unpaired electrons in rev-vdW-DF2, but 2 in r²SCAN+rVV10 and 2 in RPBE. On the face they all began from rev-vdW-DF2's spin, so one that favours another may bind it too weakly, by up to several tenths of an eV. In rev-vdW-DF2 at 50 to 400 °C a dose converts or removes nearly all of the main solid in the one layer within reach, so with a deeper reach it might go on. Near or below the simulated amounts of Ni*, DFT's layers rebuild the face or react, so their saturation is unsure, and a real face may go on reacting.", "rev-vdW-DF2": 0.0, "r²SCAN+rVV10": 0.0, "optB88-vdW": 25.0}, {"member": "NiCl2", "note": "At 50 °C in r²SCAN+rVV10; 50 °C in optB88-vdW; 75 and 275 to 350 °C in RPBE the deposit's ratio of Si to Ni is over an eighth off 1, so some or all of it is another silicide or the metal, though it counts as NiSi. For this halide the functionals may err downhill. rev-vdW-DF2's enthalpy of NiCl2(g) → Ni(s) + Cl2(g) at 25 °C is 0.29 eV, 63% under CCSD(T)'s 0.78 (which uses the metal's measured sublimation), and optB88-vdW's is near it. So their growth, above all by the precursor alone, may be false or begin too cold. Any metal from the precursor by itself grows at this compound face's rates, though it would soon cover the face, so such growth may be false. In rev-vdW-DF2 NiCl2's dose is over 10,000 times its vapour pressure at 50 to 275 °C, so it would probably just condense there. The model doesn't let it, so any growth there may be false. In rev-vdW-DF2 at 50 to 400 °C a dose converts or removes nearly all of the main solid in the one layer within reach, so with a deeper reach it might go on. Near or below the simulated amounts of Ni*, DFT's layers rebuild the face or react, so their saturation is unsure, and a real face may go on reacting.", "rev-vdW-DF2": 0.0, "r²SCAN+rVV10": 25.0, "optB88-vdW": 25.0, "RPBE": 300.0}, {"member": "NiCp(NO)", "note": "Any metal from the precursor by itself grows at this compound face's rates, though it would soon cover the face, so such growth may be false. The precursor's carbon has no sink in the model's main runs, so any that stays shuts the face, and limits the growth by assumption. A lack of deposition by the precursor alone, or a window's upper end, is therefore no sign that it's stable. In the other limit, if its carbon can also become graphite with no barrier, which may be too easy, the precursor alone still stops up to 650 °C in rev-vdW-DF2. Other residues, or fragments that don't reach bare C, can still shut the face, so that is no sign of stability either.", "rev-vdW-DF2": 0.0, "r²SCAN+rVV10": 0.0, "optB88-vdW": 0.0, "RPBE": 0.0}, {"member": "NiCp2", "note": "Any metal from the precursor by itself grows at this compound face's rates, though it would soon cover the face, so such growth may be false. The precursor's carbon has no sink in the model's main runs, so any that stays shuts the face, and limits the growth by assumption. A lack of deposition by the precursor alone, or a window's upper end, is therefore no sign that it's stable. In the other limit, if its carbon can also become graphite with no barrier, which may be too easy, the precursor alone first goes on depositing at 375 °C in rev-vdW-DF2. Only bare C atoms and chains become graphite, so any other fragments can jam the face, and delay that by over 100 K. Growth counts as self-limited at 600 to 650 °C in rev-vdW-DF2; 475 and 600 to 650 °C in optB88-vdW, though it's unlimited at a lower temperature. Only thresholds tell the two apart, so it may still rise in step with the dose. ", "rev-vdW-DF2": 0.0, "r²SCAN+rVV10": 0.0, "optB88-vdW": 0.0, "RPBE": 0.0}]}]}